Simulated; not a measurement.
{"formula": "FrSc(SeO4)2", "space_group": "P-3", "property": "effective masses", "method": {"name": "r²SCAN without spin–orbit coupling or phonons, as the bare bands' conductivity masses, averaged over each edge's carriers at 300 K", "program": "The DFT code and BoltzTraP2 26.3.1"}, "notes": ["A carrier's mass is the harmonic mean over directions.", "The distance to the next band is the least at one k-point, among the states within 0.1 eV of the edge.", "Spin–orbit coupling on its heavy atoms can change the masses markedly.", "The remaining notes are on the crystal's structure and ground state.", "Nearly all the compounds of Fr from which the hull is built are copies of like elements' compounds, so a missing competing phase is likelier than usual.", "The gap in r²SCAN is typically 20 to 30% too narrow, by our tests."], "caution": "Some of these results are doubtful; see the notes after them.", "values": {"electron_mass_mₑ": 2.1, "electron_masses_by_direction_mₑ": {"in the ab plane": 1.4, "along c": 32}, "electron_density_of_states_mass_mₑ": 5.9, "effective_density_of_conduction_states_at_300_K_per_cm3": 3.6e+20, "conduction_bottom_at": "M", "distance_to_the_next_conduction_band_eV": 0.62, "hole_mass_mₑ": 8.3, "hole_masses_by_direction_mₑ": {"in the ab plane": 12, "along c": 5.1}, "hole_density_of_states_mass_mₑ": 12, "effective_density_of_valence_states_at_300_K_per_cm3": 1.1e+21, "valence_top_at": "A", "distance_to_the_next_valence_band_eV": 0.0}, "structure": {"cell": {"a": 5.263, "c": 9.144}, "sites": [["Fr", "1a", 0, 0, 0], ["Sc", "1b", 0, 0, 0.5], ["Se", "2d", "1/3", "2/3", 0.304], ["O", "2d", "1/3", "2/3", 0.1271], ["O", "6g", 0.0678, 0.3486, 0.3646]], "relaxed_in": "r²SCAN", "starting_structure": "a guess, made by putting other elements into another crystal's structure, with its cell estimated from like compounds, by learned potentials and a fit to DFT's volumes"}, "ground_state": {"method": "r²SCAN", "program": "dft", "energy_above_hull_meV_per_atom": 0, "magnetic_order": "none"}, "notes_on_the_results": {"notes": ["Two bands meet at the valence top, to within 5 meV.", "HSE06 puts the conduction bottom at Γ, so the electrons' masses may differ from these."], "on_the_method": {"known_error": "We have no test on bands as narrow as its holes', whose masses depend strongly on the functional, and whose real carriers often hop as small polarons, while in our tests the electrons' masses of 12 semiconductors were 8% off HSE06's."}}, "run_times": {"this_property": ["r²SCAN single point with band energies (12 atoms, 48 k-points, bands at 52 k-points): 35 s on 4 vCPUs (Intel Xeon).", "r²SCAN single point with band energies, 4 runs (12 atoms, 48 k-points): from 12 s (bands at 260 k-points) to 33 s (bands at 320 k-points) on 16 vCPUs, summing to 90 s.", "BoltzTraP2, band interpolation and Boltzmann transport (12 atoms, 7 bands, 569 irreducible k-points): 8 s on 4 vCPUs (AMD EPYC).", "Together these used 27 vCPU-minutes."]}}